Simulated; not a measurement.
{"subject": "a clean grain boundary", "material": "MoP (WC type)", "boundary": "(21-31) twin boundary", "method": "Plane-wave PAW DFT in our DFT code, at 0 K, without vibrations or spin–orbit coupling. The cell is a periodic bicrystal of 48 atoms, with two equivalent boundaries about 12 Å apart. r²SCAN relaxed its atoms (to 0.01 eV/Å, from a shaken start in place of the program's test for saddles) and its third vector, with the other two held at r²SCAN's bulk lattice. The boundary's energy is the bicrystal's excess over the perfect crystal, on the same k-points in the plane. The work of separation is the energy to part one boundary into two faces in the same repeat, so it has no plastic work and no larger reconstruction. The faces are as the cut leaves them, and may keep part of the boundary. r²SCAN relaxed the faces on a coarser mesh, and their energy is on the bicrystal's. The values in PBEsol and RPBE are single points on r²SCAN's structures, scaled evenly to each method's own bulk volume. The bicrystal's mesh has 118 k-points, a Gaussian smearing of 0.15 eV is extrapolated to none, and the smooth cutoff's middle is 450 eV in r²SCAN, 450 eV in PBEsol and 450 eV in RPBE. The search for lower electronic states was on for these energies.", "search": "Potentials only proposed the structures. 571 trials, many with annealing, varied the grains' slide and the boundary's number of atoms, in repeats of up to 2 coincidence cells, at the crystal's own composition. Most ran on the learned potential NEP89, and the learned potential PET-MAD ranked the best. The first two searches, which were independent, ended on the same energy. r²SCAN relaxed 4 candidates, and this is the lowest that ended soundly, or the simplest within 0.003 J/m² plus 0.7% of it. The cut is the weakest that the potential found among 35 flat and wavy ones.", "lab_check": "Our energies of conducting compounds' boundaries have no lab check, as we found no usable measurement.", "our_tests": "These are of samples from all our crystals. Of 62 boundaries searched again, about three times as long and from other seeds, 4 fell by 3 to 5% in energy and no other by over 1%. In 30, grains 1.7 times as thick changed the energy by 1.3% on average (at most 6.5%), and the excess volume by 0.03 Å (10% of its mean). Relaxing 13 again, with no symmetry and the program's own tolerances and test for saddles, left 12 within 0.5%, while one grain of the other transformed. On six, VASP's r²SCAN was within 3% of our DFT code's in the work of separation, and in the energy within 4%, or 0.003 J/m² for a twin of 0.02.", "doubts": ["Its work of separation is an upper bound, as a larger repeat or a further search may find a weaker cut.", "Some of these results are doubtful; see the notes after them."], "geometry": {"relation": "The upper grain is the lower one turned by 180° about the boundary's normal.", "disorientation_deg": 52, "lower_grain's_directions": {"x": "[-12-1-3]"}, "r²SCAN_lattice_constants_A": [3.235, 3.235, 3.181], "in_series": ["twins by 180° about the boundary's normal"]}, "boundary_energy_J_m2": {"r²SCAN": 1.571, "PBEsol": 1.573, "RPBE": 1.418}, "work_of_separation_J_m2": {"r²SCAN": 3.2, "PBEsol": 3.63, "RPBE": 2.6}, "agreement": "The methods agree on the sign of the boundary's energy, and span 10% of r²SCAN's value. The methods agree on the sign of the work of separation, and span 32% of r²SCAN's value.", "r²SCAN_plain_faces": {"about": "r²SCAN relaxed the perfect crystal's slab, 14 Å thick or more and in its smallest repeat, at the flat cut on this plane that the potential found weakest. Where the grains' planes differ, it's the mean of their two slabs. The work to those faces is the work of that cleaving less the boundary's energy.", "work_of_cleaving_the_perfect_crystal_J_m2": 4.95, "work_of_separation_to_those_faces_J_m2": 3.38}, "r²SCAN_form": {"about": "A bond joins unlike atoms within 3.07 Å, so any between like atoms go uncounted. An atom is disturbed if its nearest shells, of twelve or more atoms, lie, as a root mean square, over a tenth of the shortest bond from their places in either grain. A hole's radius is the distance from its middle to the nearest nucleus. Counts are for one boundary.", "excess_volume_A3_per_A2": 0.29, "repeat_in_coincidence_cells": 1, "repeat's_area_A2": 28.7, "the_boundary's_plane_is": "no mirror or glide plane", "disturbed_atoms_per_nm2": 38.3, "net_bonds_missing_per_nm2": 3.5, "bonds_cut_in_separation_per_nm2": 24.4, "shortest_distances_A": {"bicrystal": {"Mo–Mo": 2.57, "Mo–P": 2.4, "P–P": 2.58}, "bulk": {"Mo–Mo": 3.18, "Mo–P": 2.45, "P–P": 3.18}}, "roomiest_hole's_radius_A": {"bicrystal": 2.27, "bulk": 2.03}}, "r²SCAN_sites": {"about": "The 12 most disturbed of the boundary's unlike sites, and then the bulk's.", "columns": ["element", "height_over_the_boundary_A", "in_each_repeat", "bonds", "shortest_bond_A", "mean_bond_A", "voronoi_volume_A3", "bader_charge_e"], "rows": [["Mo", -0.36, 1, 6, 2.45, 2.51, 15.9, 0.83], ["P", 0.58, 1, 5, 2.42, 2.52, 16.7, -0.73], ["P", -0.46, 1, 7, 2.53, 2.63, 15.8, -0.78], ["Mo", 0.97, 1, 6, 2.4, 2.56, 14.9, 0.74], ["P", -1.58, 1, 5, 2.41, 2.45, 15.6, -0.72], ["Mo", -1.56, 1, 5, 2.4, 2.47, 15.0, 0.7], ["P", 1.76, 1, 6, 2.4, 2.43, 13.4, -0.81], ["Mo", 1.84, 1, 6, 2.44, 2.48, 15.6, 0.84], ["Mo", -2.46, 1, 6, 2.44, 2.47, 14.6, 0.84], ["P", 2.69, 1, 6, 2.4, 2.44, 14.6, -0.85], ["P", -2.58, 1, 6, 2.42, 2.46, 14.7, -0.86], ["Mo", 2.86, 1, 6, 2.4, 2.46, 14.6, 0.81], ["Mo", "bulk", null, 6, 2.45, 2.45, 14.4, 0.81], ["P", "bulk", null, 6, 2.45, 2.45, 14.4, -0.81]]}, "r²SCAN_other_forms": [{"repeat_in_coincidence_cells": 1, "boundary_energy_J_m2": 1.652, "excess_volume_A3_per_A2": 0.2}, {"repeat_in_coincidence_cells": 1, "boundary_energy_J_m2": 1.842, "excess_volume_A3_per_A2": 0.3}], "r²SCAN_structure": {"about": "The relaxed bicrystal, in Cartesian Å. One boundary lies at z = 12.35, and the other at about 0.", "cell": [[4.537, 0.0, 0.0], [1.23, 6.325, 0.0], [0.0, 0.0, 24.69]], "atoms": ["P 2.91 3.06 0.58", "Mo 2.81 5.45 0.97", "P 5.08 5.00 1.76", "Mo 3.88 1.13 1.84", "P 1.62 0.80 2.69", "Mo 1.71 3.21 2.86", "P 3.97 2.79 3.69", "Mo 3.98 5.24 3.88", "P 1.71 4.82 4.71", "Mo 0.52 0.95 4.87", "P 2.78 0.54 5.71", "Mo 2.83 2.98 5.88", "P 0.56 2.57 6.72", "Mo 5.14 5.01 6.88", "P 2.88 4.60 7.73", "Mo 1.67 0.73 7.88", "P 3.96 0.31 8.69", "Mo 3.96 2.74 8.91", "P 1.68 2.36 9.77", "Mo 1.73 4.80 9.88", "P 4.02 4.37 10.76", "Mo 2.79 0.46 10.79", "P 0.51 0.01 11.88", "Mo 0.60 2.56 11.98", "P 2.86 3.27 12.93", "Mo 2.96 0.88 13.31", "P 0.68 1.32 14.10", "Mo 1.89 5.20 14.18", "P 4.15 5.52 15.04", "Mo 4.06 3.12 15.21", "P 1.80 3.53 16.03", "Mo 1.79 1.09 16.23", "P 4.05 1.50 17.05", "Mo 5.25 5.38 17.21", "P 2.98 5.79 18.05", "Mo 2.93 3.34 18.23", "P 5.21 3.76 19.07", "Mo 0.63 1.31 19.22", "P 2.89 1.73 20.07", "Mo 4.09 5.60 20.22", "P 1.81 6.02 21.04", "Mo 1.80 3.58 21.26", "P 4.08 3.97 22.11", "Mo 4.03 1.53 22.23", "P 1.74 1.95 23.11", "Mo 2.98 5.87 23.13", "P 5.26 6.31 24.23", "Mo 5.17 3.76 24.33"]}, "notes_on_the_results": {"doubts": ["On average its cut runs about 3 Å to one side of the boundary's plane, so one face may keep most or all of the boundary.", "In r²SCAN the cleaved cell is spin-polarised."]}, "run_times": ["search for the boundary's low forms, on the learned potential NEP89 (in LAMMPS) and the learned potential PET-MAD, 2 runs: 315 to 510 s each on 16 vCPUs (AMD EPYC).", "r²SCAN relaxation of the bulk, in our DFT code (2 atoms): 25 s on 16 vCPUs (AMD EPYC).", "r²SCAN relaxation of one form of the boundary, with single points of it and of the perfect crystal, in our DFT code, 4 runs (48 to 96 atoms): 266 to 748 s each on 16 vCPUs (AMD EPYC 9755, Intel Xeon 6975P-C).", "r²SCAN single points of the bicrystal and the perfect crystal, in our DFT code, 3 runs (48 atoms): 281 to 770 s each on 16 vCPUs (AMD EPYC, Intel Xeon).", "search for the weakest cut, on the learned potential PET-MAD (48 atoms): 53 s on 16 vCPUs (AMD EPYC).", "r²SCAN relaxation and single point of the cleaved cell, in our DFT code, 2 runs (28 to 48 atoms): 475 to 971 s each on 16 vCPUs (Intel Xeon).", "PBEsol relaxation of the bulk, in our DFT code (2 atoms): 21 s on 16 vCPUs (AMD EPYC).", "PBEsol single points of the bicrystal and the perfect crystal, in our DFT code (48 atoms): 404 s on 16 vCPUs (Intel Xeon).", "PBEsol single point of the cleaved cell, in our DFT code (48 atoms): 248 s on 16 vCPUs (Intel Xeon).", "RPBE relaxation of the bulk, in our DFT code (2 atoms): 25 s on 16 vCPUs (AMD EPYC).", "RPBE single points of the bicrystal and the perfect crystal, in our DFT code (48 atoms): 231 s on 16 vCPUs (Intel Xeon).", "RPBE single point of the cleaved cell, in our DFT code (48 atoms): 385 s on 16 vCPUs (Intel Xeon).", "search for the perfect crystal's weakest flat cut, on the learned potential PET-MAD (28 atoms): 25 s on 8 vCPUs (Intel Xeon)."]}